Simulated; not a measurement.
{"material": "P6/mmm TaB₂(10-11) on Ia-3 Lu₂O₃(110)", "family": "metals on semiconductors and insulators", "design": {"substrate": "Lu2O3", "film": "TaB2", "fit": 1}, "method": "One abrupt interface between two stoichiometric slabs in vacuum, at 0 K, with the film strained to the substrate. Indices are on the axes of each space group's standard setting. Each crystal was relaxed beforehand in r²SCAN+rVV10 in VASP. The learned potential PET-MAD ranked its faces and endings, and with D3 chose the arrangement, and but for magnetic metals and some other magnets set the film's thinning and inner displacements and each slab's far face, which DFT holds as they are. r²SCAN+rVV10 in our DFT code (PAW, 480 eV, dipole correction) relaxed up to 6 Å on each side of the interface, and the same atoms of each slab alone, for up to three pairs of endings. The values are those of the pair with the highest work of separation less the cost of its two cuts, which is the potential's less what the bare slabs gain in DFT. Band edges are those of the unstrained bulk crystals in HSE06, plus any spin–orbit shift from r²SCAN in VASP, lined up by the atoms' potentials in each slab's middle, and followed to the interface along any field there.", "check_against_measurements": {"summary": "The barriers were compared with published measurements on 249 pairs, whatever face was measured and with a pair's two barriers related by its measured gap, and were 0.45 eV off for electrons and 0.53 for holes (root mean square), with the largest misses on wide gaps. Their differences between two substrates under one metal beat predicting none, though for electrons only narrowly without the gaps of over 5 eV, but those between two metals on one substrate didn't: they were 0.44 eV off against 0.38, though 70% of those measured at 0.2 eV or more had the right sign. The works were compared with those of 62 pairs, mostly from liquid drops on ceramics or glass and then raised by 28% (the median by which the solid metals' calculated surface energies exceed their liquids' measured surface tensions), and were 0.76 J/m² too high on average, most of all on nitrides, SiC and diamond, and their differences were worse than predicting none (1.04 against 0.54 J/m²). The dipole is unchecked. Where two metals' barriers were calculated to differ by 0.65 eV or more, the measured difference was typically a third of that, so a ranking of metals is the calculation's, and may not hold in real contacts. The 25 electron barriers that were calculated at 0.6 eV or less, with 1.5 eV or more for holes, were 0.5 eV too low on average. About a fifth of the library was added after this comparison: most of its magnets, ordered alloys and semimetals, every crystal of over 24 atoms, and those with Pr, Nd or a noble gas. Eleven electron barriers with those metals, seven of them Cr's, were then 0.77 eV off, or 0.43 without Cr on BN, which was 2.2 eV too low. Three more were stopped unfinished.", "properties": {"electron barrier": {"bar": "missed, with an error in a change of substrate of 0.63 eV, against a bar of 0.40 and 1.31 for predicting no change", "least_change_taken_as_resolved": "0.65 eV"}, "hole barrier": {"bar": "missed, with an error in a change of substrate of 0.80 eV, against a bar of 0.40 and 1.71 for predicting no change", "least_change_taken_as_resolved": "0.8 eV"}}, "failed": {"a barrier's change between two metals on one substrate": "an error of 0.44 eV, against a bar of 0.40 and 0.38 for predicting no change", "work of separation": "an error in a change of 1.04 J/m², against a bar of 0.45 and 0.54 for predicting no change"}}, "warnings": ["The 4f electrons of Lu are held in the core, as for a trivalent atom, by pslibrary's PAW files with an added f projector that was set by agreement with VASP.", "Only those faces of Lu₂O₃ that have small cells were tried, so it may have one of lower energy.", "Nothing tests how far the two crystals would react in time, or whether this interface could be grown. Other faces, endings or oxygen contents can give very different values."], "caution": "Some of these results are doubtful; see the notes after them.", "substrate": {"formula": "Lu2O3", "space_group": "Ia-3", "face": "(110)", "cells_in_the_ending": 1, "outer_planes_before_relaxing": "LuO₃, Lu₃O₂ at 0.4 Å, O at 0.6 Å, Lu₃O₃ at 2.0 Å", "on_the_relaxed_bare_face": "each element's outermost atom lies at a depth of 0.0 Å for O and 0.2 Å for Lu", "hse06_gap_eV": 5.72, "r2scan_rvv10_gap_without_spin_orbit_coupling_eV": 4.64, "spin_orbit_coupling_included": true, "bare_ionisation_energy_eV": 6.21, "bare_electron_affinity_eV": 0.5}, "film": {"formula": "TaB2", "space_group": "P6/mmm", "face": "(10-11)", "cells_in_the_ending": 1, "outer_planes_before_relaxing": "B, Ta at 0.3 Å, B at 0.7 Å, B at 2.1 Å", "on_the_relaxed_bare_face": "each element's outermost atom lies at a depth of 0.0 Å for B and 0.4 Å for Ta", "note": "The lattice lengths are the unstrained crystal's, and the bare levels the strained film's.", "bare_work_function_eV": 4.46}, "fit": "6 cells of TaB₂(10-11) on 1 of Lu₂O₃(110), with [11-2-3] along [1-1-1], in 74.1 Å² and 208 atoms; the film is strained by −1.7% and −4.1% in the plane and +1.4% along its normal", "values": {"electron_barrier_eV": 1.96, "hole_barrier_eV": 3.76, "work_of_separation_J_per_m2": 1.33, "shortest_distance_across_A": 1.47, "interface_dipole_eV": 2.01}, "standard_errors": {"work_of_separation_J_per_m2": 0.01, "electron_barrier_eV": 0.1, "hole_barrier_eV": 0.1, "shortest_distance_across_A": 0.01}, "definitions": {"electron_barrier_eV": "The substrate's conduction edge less the Fermi level.", "hole_barrier_eV": "The Fermi level less the substrate's valence edge.", "work_of_separation_J_per_m2": "The energy to part the interface into two relaxed slabs, with the film still strained.", "shortest_distance_across_A": "The shortest distance between an atom of the substrate and one of the film.", "interface_dipole_eV": "How far joining raises the film's levels against the substrate's, from where a common vacuum level puts them.", "standard_errors": "Rough allowances for tied endings, a field in a slab, charge in r²SCAN's bands or a semimetal's gap on the k-mesh. They aren't statistical, and leave out the method's own error."}, "search": ["the learned potential PET-MAD, with D3's dispersion, relaxed 64 placings of 2 pairs of endings, and has a work of separation of 1.55 J/m² for this one", "Lu₂O₃ ends, before relaxing and in one cell of its face, in LuO₃, Lu₃O₂ at 0.4 Å, O at 0.6 Å, Lu₃O₃ at 2.0 Å", "TaB₂ ends, before relaxing and in one cell of its face, in B, Ta at 0.3 Å, B at 0.7 Å, B at 2.1 Å"], "other_endings": ["in the same DFT with Lu₂O₃ ending in Lu₃O₃, LuO₃ at 0.4 Å, LuO₃ at 1.8 Å, Lu₃O₂ at 2.2 Å, which ranks 0.02 J/m² behind: electron barrier 2.16 eV, hole barrier 3.55 eV, dipole +2.01 eV and work of separation 1.31 J/m², with a bare ionisation energy of 6.00 eV for Lu₂O₃ and B–O nearest across (its joined cell's furthest atom, of O, moved 0.87 Å)", "another pair of endings ties with the first, in this ranking or in the potential's alone, so its values could have come first"], "bonding": "shortest distance across 1.47 Å (B–O, the film's atom first); contacts within 1.17 times their covalent radii and 0.7 Å of both atoms' shortest: B–O 1.3 per nm² at 1.47 Å, Ta–O 2.7 per nm² at 2.14–2.42 Å, B–Lu 8.1 per nm² at 2.58–3.15 Å, Ta–Lu 2.7 per nm² at 2.96–3.09 Å", "structure": {"cell_A": [[8.868, 0.0, 0.0], [-2.956, 8.36, 0.0], [0.0, 0.0, 43.2]], "symbols": "Lu O O O Lu Lu O O O Lu O Lu O O Lu Lu O O Lu O Lu O O O Lu Lu O O O Lu O Lu O O Lu Lu O O Lu O Lu O O O Lu Lu O O O Lu O Lu O O Lu Lu O O Lu O Lu O O O Lu Lu O O O Lu O Lu O O Lu Lu O O Lu O Lu O O O Lu Lu O O O Lu O Lu O O Lu Lu O O Lu O B Ta B B Ta B B Ta B B Ta B B Ta B B Ta B B Ta B B Ta B B Ta B B Ta B B Ta B B Ta B B Ta B B Ta B B Ta B B Ta B B Ta B B Ta B B Ta B B Ta B B Ta B B Ta B B Ta B B Ta B B Ta B B Ta B B Ta B B Ta B B Ta B B Ta B B Ta B B Ta B B Ta B B Ta B B Ta B B Ta B", "substrate_atoms": 100, "positions_from_the_learned_potential_A": [[1.67, 4.94, 6.7], [5.23, 7.74, 6.63], [4.97, 0.75, 6.63], [3.8, 4.96, 6.71], [4.21, 2.81, 6.89], [-1.71, 7.02, 6.91], [6.28, 3.16, 7.02], [1.95, 2.93, 6.97], [-0.44, 5.33, 6.8], [7.05, 1.13, 7.07], [-0.74, 8.27, 8.24], [4.24, 6.38, 8.21], [1.95, 6.17, 8.37], [-0.46, 2.19, 8.52], [-1.44, 4.14, 8.46], [1.44, 8.33, 8.54], [6.37, 6.11, 8.64], [3.9, 2.1, 8.88], [1.64, 1.95, 8.84], [6.57, 0.08, 8.9], [-1.29, 7.15, 10.2], [6.37, 3.15, 10.25], [3.95, 5.44, 10.22], [-0.45, 5.08, 10.34], [1.68, 5.51, 10.43], [7.56, 1.33, 10.41], [1.97, 3.37, 10.5], [0.81, 7.6, 10.58], [0.82, 0.75, 10.6], [4.25, 3.29, 10.65], [3.79, 8.36, 11.92], [7.19, 4.32, 12.0], [-2.25, 6.5, 12.01], [3.66, 1.77, 12.16], [4.43, 6.27, 12.24], [1.48, 2.09, 12.24], [-0.7, 2.41, 12.33], [2.25, 6.04, 12.48], [1.67, 8.22, 12.48], [5.08, 4.18, 12.56], [7.59, 0.91, 13.81], [2.12, 3.41, 13.89], [-0.83, 4.95, 13.9], [0.97, 0.82, 13.97], [-1.67, 7.04, 14.05], [4.24, 2.86, 14.05], [0.45, 7.46, 14.13], [4.94, 7.13, 14.21], [5.46, 1.05, 14.22], [1.28, 5.36, 14.29], [5.21, 4.09, 15.54], [1.28, 2.23, 15.62], [7.9, 2.05, 15.63], [2.51, 6.41, 15.78], [4.43, -0.0, 15.86], [-1.48, 4.18, 15.86], [3.4, 1.95, 15.95], [-1.98, 6.31, 16.1], [4.63, 6.13, 16.1], [0.7, 4.27, 16.18], [4.63, 3.0, 17.43], [0.45, 7.31, 17.51], [0.97, 1.23, 17.52], [5.46, 0.9, 17.59], [7.59, 1.32, 17.67], [1.67, 5.5, 17.67], [4.94, 7.54, 17.75], [6.74, 3.41, 17.83], [3.79, 4.95, 17.84], [-1.67, 7.45, 17.91], [0.83, 4.16, 19.15], [4.24, 0.15, 19.27], [3.68, 2.35, 19.32], [6.6, 5.94, 19.43], [1.48, 2.07, 19.5], [4.44, 6.27, 19.5], [2.27, 6.61, 19.57], [8.15, 1.82, 19.8], [-1.28, 4.03, 19.7], [-0.84, 8.34, 19.79], [1.72, 5.12, 21.06], [5.04, 7.58, 21.29], [5.08, 0.79, 21.25], [3.98, 4.99, 21.26], [4.22, 2.88, 21.4], [-1.69, 7.02, 21.34], [6.39, 3.26, 21.44], [1.92, 2.96, 21.51], [-0.41, 5.23, 21.43], [7.18, 1.19, 21.67], [2.23, 0.05, 22.56], [4.25, 6.4, 22.97], [2.08, 6.36, 22.73], [-0.56, 2.21, 23.36], [-1.37, 4.2, 22.99], [1.33, 8.31, 23.06], [6.39, 5.93, 23.21], [3.81, 2.25, 23.52], [1.58, 1.88, 23.32], [6.56, 0.15, 23.59], [0.8, 3.01, 36.57], [-1.33, 3.82, 36.13], [0.93, 4.62, 36.36], [1.95, 4.98, 34.47], [0.76, 2.99, 34.14], [2.99, 3.78, 33.8], [-0.38, 4.16, 32.4], [1.84, 4.95, 32.05], [0.62, 2.95, 31.7], [1.66, 3.31, 30.3], [-0.55, 4.1, 29.94], [1.68, 4.88, 29.59], [-0.72, 2.48, 28.17], [1.52, 3.25, 27.83], [-0.69, 4.04, 27.5], [0.36, 4.43, 25.26], [-0.81, 2.43, 25.69], [1.49, 3.25, 25.44], [5.23, 3.01, 36.57], [3.1, 3.82, 36.13], [5.36, 4.62, 36.36], [6.38, 4.98, 34.47], [5.19, 2.99, 34.14], [7.42, 3.78, 33.8], [4.05, 4.16, 32.4], [6.28, 4.95, 32.05], [5.05, 2.95, 31.7], [6.09, 3.31, 30.3], [3.88, 4.1, 29.93], [6.11, 4.88, 29.59], [3.72, 2.47, 28.17], [5.97, 3.26, 27.83], [3.77, 4.04, 27.47], [4.8, 4.41, 25.87], [3.66, 2.4, 25.62], [5.9, 3.23, 25.41], [-0.19, 5.8, 36.57], [-2.32, 6.61, 36.13], [-0.06, 7.41, 36.36], [0.96, 7.77, 34.47], [-0.23, 5.78, 34.14], [2.0, 6.57, 33.8], [-1.37, 6.94, 32.4], [0.86, 7.73, 32.05], [-0.37, 5.73, 31.7], [0.67, 6.1, 30.3], [-1.54, 6.88, 29.95], [0.69, 7.67, 29.6], [-1.71, 5.25, 28.19], [0.51, 6.04, 27.87], [-1.66, 6.84, 27.52], [-0.63, 7.2, 25.93], [-1.82, 5.23, 25.82], [0.47, 6.05, 25.41], [4.25, 5.8, 36.57], [2.12, 6.61, 36.13], [4.38, 7.41, 36.36], [5.4, 7.77, 34.47], [4.21, 5.78, 34.14], [6.43, 6.57, 33.8], [3.06, 6.94, 32.4], [5.29, 7.73, 32.05], [4.07, 5.73, 31.7], [5.11, 6.1, 30.3], [2.9, 6.88, 29.96], [5.13, 7.67, 29.6], [2.73, 5.25, 28.19], [4.96, 6.04, 27.86], [2.79, 6.85, 27.55], [3.81, 7.24, 25.99], [2.6, 5.23, 25.87], [4.83, 6.03, 25.51], [1.78, 0.22, 36.57], [-0.35, 1.04, 36.13], [1.91, 1.84, 36.36], [2.93, 2.2, 34.47], [1.74, 0.21, 34.14], [3.97, 1.0, 33.8], [0.6, 1.37, 32.4], [2.83, 2.16, 32.05], [1.61, 0.16, 31.7], [2.64, 0.53, 30.3], [0.43, 1.32, 29.93], [2.66, 2.1, 29.58], [-2.69, 8.05, 28.2], [2.49, 0.48, 27.85], [0.29, 1.28, 27.48], [1.37, 1.65, 25.96], [-2.81, 8.0, 25.88], [2.41, 0.42, 25.46], [6.22, 0.22, 36.57], [4.09, 1.04, 36.13], [6.35, 1.84, 36.36], [7.37, 2.2, 34.47], [6.18, 0.21, 34.14], [8.4, 1.0, 33.8], [5.03, 1.37, 32.4], [7.26, 2.16, 32.05], [6.04, 0.16, 31.7], [7.08, 0.53, 30.3], [4.87, 1.32, 29.95], [7.1, 2.1, 29.59], [1.75, 8.06, 28.24], [6.94, 0.48, 27.87], [4.76, 1.29, 27.5], [5.84, 1.61, 25.9], [1.61, 7.99, 25.99], [6.75, 0.36, 25.04]], "relaxed_positions_A": [[1.67, 4.94, 6.7], [5.23, 7.74, 6.63], [4.97, 0.75, 6.63], [3.8, 4.96, 6.71], [4.21, 2.81, 6.89], [-1.71, 7.02, 6.91], [6.28, 3.16, 7.02], [1.95, 2.93, 6.97], [-0.44, 5.33, 6.8], [7.05, 1.13, 7.07], [-0.74, 8.27, 8.24], [4.24, 6.38, 8.21], [1.95, 6.17, 8.37], [-0.46, 2.19, 8.52], [-1.44, 4.14, 8.46], [1.44, 8.33, 8.54], [6.37, 6.11, 8.64], [3.9, 2.1, 8.88], [1.64, 1.95, 8.84], [6.57, 0.08, 8.9], [-1.29, 7.15, 10.2], [6.37, 3.15, 10.25], [3.95, 5.44, 10.22], [-0.45, 5.08, 10.34], [1.68, 5.51, 10.43], [7.56, 1.33, 10.41], [1.97, 3.37, 10.5], [0.81, 7.6, 10.58], [0.82, 0.75, 10.6], [4.25, 3.29, 10.65], [3.79, 8.36, 11.92], [7.19, 4.32, 12.0], [-2.25, 6.5, 12.01], [3.66, 1.77, 12.16], [4.43, 6.27, 12.24], [1.48, 2.09, 12.24], [-0.7, 2.41, 12.33], [2.25, 6.04, 12.48], [1.67, 8.22, 12.48], [5.08, 4.18, 12.56], [7.59, 0.91, 13.81], [2.12, 3.41, 13.89], [-0.83, 4.95, 13.9], [0.97, 0.82, 13.97], [-1.67, 7.04, 14.05], [4.24, 2.86, 14.05], [0.45, 7.46, 14.13], [4.94, 7.13, 14.21], [5.46, 1.05, 14.22], [1.28, 5.36, 14.29], [5.21, 4.09, 15.54], [1.28, 2.23, 15.62], [7.9, 2.05, 15.63], [2.51, 6.41, 15.78], [4.43, 0.0, 15.86], [-1.48, 4.18, 15.86], [3.4, 1.95, 15.95], [-1.98, 6.31, 16.1], [4.63, 6.13, 16.1], [0.7, 4.27, 16.18], [4.63, 3.0, 17.43], [0.45, 7.31, 17.51], [0.97, 1.23, 17.52], [5.46, 0.9, 17.59], [7.59, 1.32, 17.67], [1.67, 5.5, 17.67], [4.94, 7.54, 17.75], [6.74, 3.41, 17.83], [3.79, 4.95, 17.84], [-1.67, 7.45, 17.91], [0.84, 4.16, 19.13], [4.23, 0.14, 19.25], [3.67, 2.33, 19.28], [6.61, 5.94, 19.4], [1.49, 2.07, 19.47], [4.44, 6.27, 19.48], [2.27, 6.61, 19.53], [8.17, 1.84, 19.76], [-1.26, 4.03, 19.68], [-0.84, 8.34, 19.75], [1.73, 5.11, 21.03], [5.05, 7.59, 21.2], [5.09, 0.81, 21.18], [3.97, 4.98, 21.18], [4.22, 2.87, 21.36], [-1.68, 7.0, 21.32], [6.4, 3.27, 21.39], [1.95, 2.96, 21.44], [-0.4, 5.22, 21.39], [7.19, 1.2, 21.62], [2.27, 0.03, 22.51], [4.26, 6.41, 22.85], [2.11, 6.36, 22.65], [-0.54, 2.24, 23.24], [-1.37, 4.19, 22.93], [1.37, 8.3, 22.99], [6.36, 5.91, 23.09], [3.77, 2.23, 23.43], [1.6, 1.86, 23.21], [6.59, 0.14, 23.47], [0.76, 3.01, 36.53], [-1.37, 3.82, 36.09], [0.89, 4.62, 36.31], [1.91, 4.98, 34.43], [0.72, 2.99, 34.1], [2.94, 3.78, 33.75], [-0.43, 4.16, 32.35], [1.8, 4.95, 32.01], [0.58, 2.94, 31.65], [1.62, 3.31, 30.25], [-0.6, 4.09, 29.9], [1.63, 4.88, 29.53], [-0.76, 2.48, 28.12], [1.48, 3.26, 27.76], [-0.72, 4.05, 27.39], [0.29, 4.42, 25.67], [-0.87, 2.39, 25.63], [1.41, 3.25, 25.38], [5.19, 3.01, 36.53], [3.06, 3.82, 36.09], [5.32, 4.62, 36.31], [6.34, 4.98, 34.43], [5.15, 2.99, 34.1], [7.38, 3.78, 33.75], [4.01, 4.16, 32.35], [6.24, 4.95, 32.01], [5.01, 2.94, 31.65], [6.05, 3.31, 30.25], [3.84, 4.09, 29.9], [6.06, 4.88, 29.52], [3.68, 2.48, 28.11], [5.92, 3.26, 27.75], [3.73, 4.04, 27.42], [4.74, 4.41, 25.74], [3.6, 2.4, 25.56], [5.85, 3.24, 25.33], [-0.23, 5.79, 36.53], [-2.36, 6.61, 36.09], [-0.1, 7.41, 36.31], [0.92, 7.77, 34.43], [-0.27, 5.78, 34.1], [1.96, 6.57, 33.75], [-1.41, 6.94, 32.35], [0.82, 7.73, 32.01], [-0.41, 5.73, 31.65], [0.63, 6.1, 30.25], [-1.58, 6.88, 29.91], [0.64, 7.67, 29.53], [-1.75, 5.25, 28.13], [0.46, 6.03, 27.81], [-1.71, 6.85, 27.46], [-0.69, 7.2, 25.87], [-1.91, 5.25, 25.78], [0.38, 6.05, 25.37], [4.21, 5.79, 36.53], [2.08, 6.61, 36.09], [4.34, 7.41, 36.31], [5.35, 7.77, 34.43], [4.16, 5.78, 34.1], [6.39, 6.57, 33.75], [3.02, 6.94, 32.35], [5.25, 7.73, 32.01], [4.03, 5.73, 31.65], [5.07, 6.1, 30.25], [2.85, 6.88, 29.93], [5.08, 7.67, 29.53], [2.69, 5.25, 28.14], [4.9, 6.05, 27.8], [2.74, 6.85, 27.49], [3.74, 7.25, 25.91], [2.54, 5.23, 25.81], [4.78, 6.04, 25.45], [1.74, 0.22, 36.53], [-0.39, 1.04, 36.09], [1.87, 1.84, 36.31], [2.89, 2.19, 34.43], [1.7, 0.21, 34.1], [3.93, 0.99, 33.75], [0.56, 1.37, 32.35], [2.79, 2.16, 32.01], [1.56, 0.16, 31.65], [2.6, 0.52, 30.25], [0.39, 1.32, 29.92], [2.62, 2.1, 29.53], [-2.73, 8.06, 28.15], [2.45, 0.51, 27.8], [0.25, 1.28, 27.42], [1.32, 1.63, 25.84], [-2.88, 8.0, 25.83], [2.36, 0.42, 25.4], [6.18, 0.22, 36.53], [4.05, 1.04, 36.09], [6.31, 1.84, 36.31], [7.32, 2.19, 34.43], [6.14, 0.21, 34.1], [8.36, 0.99, 33.75], [4.99, 1.37, 32.35], [7.22, 2.16, 32.01], [6.0, 0.16, 31.65], [7.04, 0.52, 30.25], [4.82, 1.32, 29.92], [7.06, 2.11, 29.54], [1.71, 8.06, 28.18], [6.89, 0.5, 27.83], [4.72, 1.3, 27.44], [5.78, 1.6, 25.75], [1.54, 7.99, 25.93], [6.69, 0.34, 24.93]], "largest_force_eV_per_A": 0.061}, "notes_on_the_results": {"known_limit": "Against measurements of liquid metals on crystals with a gap, this method's works of separation did worse than predicting no change. They are those of ideal, clean faces, and can be many times the measured ones, above all on diamond, SiC and nitrides. Where our DFT code holds a lanthanide's 4f shell in the core, it uses pslibrary's PAW files with an added f projector. That projector was set by agreement with VASP, so a repeat in VASP isn't wholly independent. "}, "run_times": ["structure search with the learned potential PET-MAD and D3 (208 atoms): 538 s on 16 vCPUs (AMD EPYC).", "r²SCAN+rVV10 potentials and edges of a bulk crystal in our DFT code (40 atoms): 13 s on 16 vCPUs (AMD EPYC).", "HSE06 band edges of a bulk crystal in our DFT code (40 atoms): 102 s on 60 vCPUs (AMD EPYC).", "r²SCAN+rVV10 relaxation of a slab in our DFT code, 5 runs (100 to 208 atoms): 179 to 3,716 s each on 16 vCPUs (AMD EPYC, Intel Xeon).", "r²SCAN+rVV10 single point of a slab in our DFT code, 4 runs (100 to 208 atoms): 287 to 2,716 s each on 16 vCPUs (AMD EPYC).", "r²SCAN+rVV10 relaxation of a slab in our DFT code (108 atoms): 130 s on 16 vCPUs (AMD EPYC).", "r²SCAN+rVV10 single point of a slab in our DFT code (108 atoms): 71 s on 16 vCPUs (AMD EPYC)."]}